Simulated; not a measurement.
{"series": "Adsorption of SiH2(NEt2)2 on H-ended (100) faces", "what_changes": "the semiconductor", "about": "These values are gathered from the members' own records, and the series may have further members that aren't given here. A pair of members is compared in the methods that have both. The methods disagree on it if two put it in opposite orders, each by more than any stated margin, and it's otherwise too close to tell if one is within that margin. Signs are counted likewise. A percentage is null where the mean size is within the margin. Agreement between methods doesn't show that they're right.", "quantities": [{"quantity": "adsorption energy, in eV", "methods_and_checks": ["Plane-wave PAW DFT, with one adsorbate in a periodic slab's cell. A learned potential proposed the poses, r²SCAN+rVV10 relaxed the best, and the other functionals took its lowest structure, which they relaxed again on metals and left as it was elsewhere, so another form may be lower in them. Each value is for the lowest structure found in which the adsorbate stays whole, counted from the clean slab and the free adsorbate, and is negative for binding. A member that reacted in every start, or in effect in its lowest structure, is missing. Reactions weren't searched for and no barrier was calculated, so a member with no remark on a lower product may be only metastable too. Members can also differ in their cell, as each one's coverage shows, and unlike surfaces in their slab's thickness and in how fully they're ended."], "members": [{"member": "Si(100)-(2×1), with one H on each dimer atom", "note": "0.4 per nm²; no bond to the surface; its class is unchecked against measurements", "r²SCAN+rVV10": -0.57, "rev-vdW-DF2": -0.59, "RPBE-D3": -0.52, "HSE06-D3": -0.76, "ωB97M-V": -0.75}, {"member": "Si₀.₅Ge₀.₅(100)-(2×1), with one H on each dimer atom", "note": "0.4 per nm²; no bond to the surface; its class is unchecked against measurements", "r²SCAN+rVV10": -0.6, "rev-vdW-DF2": -0.59, "RPBE-D3": -0.55, "HSE06-D3": -0.79, "ωB97M-V": -0.76}, {"member": "Ge(100)-(2×1), with one H on each dimer atom", "note": "0.4 per nm²; no bond to the surface; its class is unchecked against measurements", "r²SCAN+rVV10": -0.61, "rev-vdW-DF2": -0.56, "RPBE-D3": -0.54, "HSE06-D3": -0.8, "ωB97M-V": -0.77}], "agreement": {"margin": 0.05, "all methods": {"on_each_member's_sign": {"agree": 3, "disagree": 0}, "on_each_pair's_order": {"agree": 0, "disagree": 0, "too_close_to_tell": 3}}, "rev-vdW-DF2 against r²SCAN+rVV10": {"on_each_member's_sign": {"agree": 3, "disagree": 0}, "on_each_pair's_order": {"agree": 0, "disagree": 0, "too_close_to_tell": 3}, "mean_difference": 0.0133, "mean_absolute_difference_as_percent_of_the_mean_size": 4.5, "mean_absolute_difference_in_changes_between_members_as_percent_of_their_mean_size": null}, "RPBE-D3 against r²SCAN+rVV10": {"on_each_member's_sign": {"agree": 3, "disagree": 0}, "on_each_pair's_order": {"agree": 0, "disagree": 0, "too_close_to_tell": 3}, "mean_difference": 0.0567, "mean_absolute_difference_as_percent_of_the_mean_size": 9.6, "mean_absolute_difference_in_changes_between_members_as_percent_of_their_mean_size": null}, "HSE06-D3 against r²SCAN+rVV10": {"on_each_member's_sign": {"agree": 3, "disagree": 0}, "on_each_pair's_order": {"agree": 0, "disagree": 0, "too_close_to_tell": 3}, "mean_difference": -0.19, "mean_absolute_difference_as_percent_of_the_mean_size": 32.0, "mean_absolute_difference_in_changes_between_members_as_percent_of_their_mean_size": null}, "ωB97M-V against r²SCAN+rVV10": {"on_each_member's_sign": {"agree": 3, "disagree": 0}, "on_each_pair's_order": {"agree": 0, "disagree": 0, "too_close_to_tell": 3}, "mean_difference": -0.167, "mean_absolute_difference_as_percent_of_the_mean_size": 28.1, "mean_absolute_difference_in_changes_between_members_as_percent_of_their_mean_size": null}}}]}